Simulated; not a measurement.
{"reaction": "RhCl3 + HCl → RhHCl4", "what": "Oxidative addition in the gas: the metal inserts into the Cl–H bond of HCl.", "about": "One reaction of two uncharged molecules in the gas. The first is a precursor for atomic layer or chemical vapour deposition, a fragment of one or the product of its earlier exchanges, and the other a co-reactant, etchant, by-product or radical that it may meet. Such reactions run where doses overlap, and are only analogues of those on a surface. The reaction was listed by rule, so the same pair may react faster in another way, and its molecules may never have been made. Each is taken as a monomer, though some, such as BH3 and many of Al's, dimerise. Formulas show which atoms are joined, and no multiple bonds.", "method": {"program": "PySCF 2.15.1, in Gaussian basis sets with density fitting. Elements beyond Kr have scalar-relativistic core potentials, and lighter ones no relativity.", "search": "The learned potential OrbMol-v2 searched each molecule's shapes, conformers and spins. It sought the path from random guesses with the bonds half made, and by drawing the free molecules together, and followed each saddle down on both sides. Isomers of one complex are taken to interconvert freely.", "structures": "The lowest few forms of each molecule and the lowest path's saddles were relaxed in ωB97X-D3(BJ), in def2-TZVP with def2-SVP on C and H. So were that path's intermediates, and the reactants' complex and the deepest one where the potential binds them by over 34 kJ/mol, in one whole spin. That functional also gave the harmonic vibrations (by finite differences), the dipoles, the Mayer bond orders and the Hirshfeld charges, whose free atoms are spherical, spin-restricted Hartree–Fock ones.", "energies": "Single points on those structures in def2-TZVPD, with no counterpoise correction. ωB97M-V is the main method, and each molecule has the spin that is lowest in it. Open shells are unrestricted, and so is a singlet saddle, pair's complex or molecule with a partly filled d shell, where ωB97X-D3(BJ) finds that lower. Those states were tested for stability only in that functional, from which the others start. The d⁰ molecules of Cr, Ru and Os were tested too, unless a doubt says otherwise, but are taken as open shells only where all four functionals prefer that by 8 kJ/mol or more, since exact exchange favours it. Other singlet molecules are restricted and untested. r²SCAN has no exact exchange, and usually puts barriers too low. Spin–orbit coupling is left out, but for the levels of free O, OH and halogen atoms, which are from separate first-order PBE0 runs in our DFT code.", "CCSD(T)": "On restricted Hartree–Fock orbitals with a frozen core, in def2-TZVPP, plus MP2's change on going to def2-QZVPP. It isn't extrapolated to a complete basis. Transition metals' outer s and p shells, and the d shells of Ga to Br and In to I, are correlated in these valence bases with no counterpoise correction, which overbinds their saddles and complexes (by up to 26 kJ/mol, or 39%, in a few tests in MP2).", "thermal_terms": "Ideal gases at 1 bar, of rigid rotors with unscaled harmonic vibrations, each in one conformer. The entropy of modes under about 100 cm⁻¹ is damped by Grimme's formula. All the methods share these terms.", "rates": "Transition-state theory from the free reactants over each saddle, with Eckart's tunnelling. That is in series with their meeting, as hard spheres 5 Å across, and with the products' parting, by detailed balance with such a meeting (or for a single product, with its falling apart at kT/h). They're forward rates, in the limit of high pressure, with any complex in a steady state. An error of 10 kJ/mol changes one eightfold at 300 °C. The shared entropies' error can be tenfold too, and isn't in the spread."}, "known_errors": ["Against measurements on small molecules, ωB97M-V missed three of our five marks. Its reaction enthalpies are off by 7 kJ/mol on average (8%) in 27 cases with no transition metal, which passed, and by 20 (24%) in 14 with one, which missed. Its 16 rates of abstraction are off threefold on average, which passed. Its 12 other rates are off twentyfold, and their changes between like cases by 106%, which missed. The worst are its only two of transition metals: Ti(NMe2)4 with NH3 is ten million times too slow, for no known reason, and Fe(CO)4 with H2, which changes spin, 20,000 times too fast. Its 20 activation energies are off by 7 kJ/mol (42%), which missed. In that order CCSD(T), which lacks that Ti case, is off by 6%, 16%, elevenfold, eightfold and 21%. Four more cases have no calculated rate. Nearly all the rates are of silanes and germanes, and none is of Mo, W, Ru, Rh or Ir, nor of an exchange between centres, a silylation, an addition to an oxo or a transfer of O.", "In 47 random cases with a rate, most of them small, a separate search from other random starts gave one over ten times higher in 1 (2%), by 300,000 times, and over ten times lower in 2.", "DFT refines only the potential's lowest saddle for a stage, unless that fails. "], "molecules": {"RhCl3": {"spin": "singlet", "other_spins_over_it_kJ_mol": {"triplet": {"ωB97M-V": 8.6, "PW6B95-D3(BJ)": -3.1, "PBE0-D3(BJ)": -10.5, "r²SCAN-D4": -22.6}, "quintet": {"ωB97M-V": 30.4, "PW6B95-D3(BJ)": 22.2, "PBE0-D3(BJ)": 11.1, "r²SCAN-D4": -10.9}}, "charges_e": ["Rh +0.47"], "dipole_D": 2.44, "symmetry_number": 3}, "HCl": {"spin": "singlet", "reacting_bonds": ["Cl–H 1.28 Å, order 0.99"], "charges_e": ["Cl -0.13"], "dipole_D": 1.26, "symmetry_number": 1}, "RhHCl4": {"spin": "triplet", "other_spins_over_it_kJ_mol": {"singlet, as one determinant that mixes spins (⟨S²⟩ is 1.01 in ωB97M-V), so the pure spin's gap can be twice this": {"ωB97M-V": 5.3, "PW6B95-D3(BJ)": 5.4, "PBE0-D3(BJ)": 5.5, "r²SCAN-D4": 5.1}}, "reacting_bonds": ["Rh–Cl 2.34 Å, order 0.61", "Rh–H 1.48 Å, order 0.92"], "charges_e": ["Rh +0.41"], "dipole_D": 1.36, "symmetry_number": 1}}, "the_parted_bond_in_the_product": "Cl–H 2.82 Å, order 0.00", "reaction_enthalpy_at_298_K_kJ_mol": {"ωB97M-V": 85.3, "PW6B95-D3(BJ)": 60.5, "PBE0-D3(BJ)": 48.8, "r²SCAN-D4": 20.0, "CCSD(T)": 69.2, "range": "65.3 kJ/mol, 115% of their mean size", "signs": "agree"}, "of_which_zero_point_kJ_mol": 7.0, "reaction_entropy_at_298_K_J_mol_K": -131.8, "ωB97M-V_reaction_free_energy_at_1_bar_kJ_mol": {"100 °C": 134.4, "200 °C": 147.3, "300 °C": 160.1, "400 °C": 172.6}, "paths": [{"whole_spin": "singlet", "tries": 240, "path": "None was found, which doesn't show that the reaction is slow.", "lowest_complexes_found": [{"what": "the reactants' complex", "enthalpy_over_the_free_reactants_at_298_K_kJ_mol": {"ωB97M-V": -49.1, "PW6B95-D3(BJ)": -44.7, "PBE0-D3(BJ)": -47.3, "r²SCAN-D4": -47.8, "range": "4.4 kJ/mol, 9% of their mean size", "signs": "agree"}, "entropy_at_298_K_J_mol_K": -122.9, "parting": ["Cl–H 1.29 Å, order 0.92"], "forming": ["Rh–Cl 2.49 Å, order 0.42", "Rh–H 2.80 Å, order 0.00"], "charge_on_the_first_reactants_atoms_e": -0.18}]}, {"whole_spin": "triplet", "tries": 192, "path": "The lowest found. A lower one may exist.", "stages": [{"saddle_between": "the reactants' complex and the product, by descents in DFT", "imaginary_mode_cm-1": "807i", "enthalpy_over_the_free_reactants_at_298_K_kJ_mol": {"ωB97M-V": 109.0, "PW6B95-D3(BJ)": 89.4, "PBE0-D3(BJ)": 78.0, "r²SCAN-D4": 56.7, "CCSD(T)": 98.1, "range": "52.3 kJ/mol, 61% of their mean size", "signs": "agree"}, "of_which_zero_point_kJ_mol": 1.0, "entropy_at_298_K_J_mol_K": -125.8, "parting": ["Cl–H 1.78 Å, order 0.30"], "forming": ["Rh–Cl 2.26 Å, order 0.78", "Rh–H 1.54 Å, order 0.67"], "charge_on_the_first_reactants_atoms_e": 0.07, "spin_on_them": 2.0, "structure_Å": "Rh 0.00 0.00 0.00; Cl -0.94 1.85 -0.71; Cl 1.02 0.87 1.90; Cl 1.44 -1.49 1.03; Cl -0.75 -1.29 -1.70; H 0.62 -0.19 -1.40"}]}], "rates": {"whole_spin": "triplet", "caution": "The singlet path has no rate, and may lie lower, so the real rate may be far higher than the one given.", "°C": [100, 200, 300, 400], "log10_rate_constant_cm3_per_molecule_and_s": {"ωB97M-V": [-28.1, -24.7, -22.5, -20.9], "PW6B95-D3(BJ)": [-25.3, -22.5, -20.7, -19.3], "PBE0-D3(BJ)": [-23.7, -21.3, -19.6, -18.4], "r²SCAN-D4": [-20.7, -18.9, -17.7, -16.8], "CCSD(T)": [-26.5, -23.5, -21.5, -20.0], "range": [7.4, 5.8, 4.8, 4.1]}, "ωB97M-V_log10_chance_per_collision": [-18.7, -15.3, -13.2, -11.6], "ωB97M-V_limited_at_300_°C_by": "a saddle", "ωB97M-V_tunnelling_factor_at_the_highest_saddle": [1.5, 1.3, 1.2, 1.1]}, "doubts": ["A single product has to lose its energy in collisions, so at a reactor's low pressure the rate can be far lower, or the product may fall apart in another way.", "The singlet path has no rate, and may lie lower, so the real rate may be far higher than the one given.", "Some of these results are doubtful; see the notes after them."], "notes_on_the_results": {"doubts": ["RhCl3 is lower as a triplet in PW6B95-D3(BJ) (3 kJ/mol) and PBE0-D3(BJ) (10 kJ/mol) and r²SCAN-D4 (23 kJ/mol), but every method's values are for the singlet.", "RhCl3 is lower as a quintet in r²SCAN-D4 (11 kJ/mol), but every method's values are for the singlet.", "In ωB97X-D3(BJ) RhHCl4 has a singlet form at least 126 kJ/mol lower, in which a new Cl–H bond has formed and a ligand has left the Rh, so it may not last.", "The rate is the triplet path's, which the reactants in their lowest spins can reach only by a change of spin. That crossing wasn't calculated, and can make it far slower."]}, "run_times": ["search over shapes, conformers and spins, with the learned potential OrbMol-v2, 3 runs (2 to 6 atoms): 10 to 38 s each on 4 vCPUs (AMD EPYC).", "ωB97X-D3(BJ) relaxations and vibrations, and single points in four functionals, in PySCF, 2 runs (4 to 6 atoms): 2,170 to 6,672 s each on 16 vCPUs (AMD EPYC).", "ωB97X-D3(BJ) relaxations and vibrations, and single points in four functionals, in PySCF (2 atoms): 8 s on 4 vCPUs (AMD EPYC).", "search for a reaction's path, with the learned potential OrbMol-v2, 4 runs (6 atoms): 96 to 260 s each on 16 vCPUs (AMD EPYC).", "ωB97X-D3(BJ) relaxation of a complex, its vibrations, and single points in four functionals, in PySCF (6 atoms): 383 s on 8 vCPUs (AMD EPYC).", "ωB97X-D3(BJ) saddle search and vibrations, and single points in four functionals, in PySCF (6 atoms): 1,476 s on 8 vCPUs (AMD EPYC).", "CCSD(T) in a triple-zeta basis, and MP2 in that and a quadruple-zeta one, in PySCF, 2 runs (6 atoms): 1,771 to 3,718 s each on 16 vCPUs (AMD EPYC).", "CCSD(T) in a triple-zeta basis, and MP2 in that and a quadruple-zeta one, in PySCF (4 atoms): 411 s on 8 vCPUs (AMD EPYC).", "CCSD(T) in a triple-zeta basis, and MP2 in that and a quadruple-zeta one, in PySCF (2 atoms): 4 s on 4 vCPUs (AMD EPYC)."]}